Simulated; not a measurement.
{"formula": "KEu(NH2)3", "space_group": "P2_1/c", "property": "orbital make-up of the electronic states", "method": {"name": "r²SCAN, with Löwdin's projections of the states", "program": "our DFT code", "known_error": "In our tests on 61 crystals, our DFT code and VASP agreed within 0.05 eV on a centre and 1 point on a share nine times in ten, but another choice of orbitals often changes a share by 10 to 60% of itself, and typically moves a centre by 0.1 eV, or by 0.3 for an early metal's d and 0.7 for a metal's p."}, "notes": ["Our DFT code projects the states on free atoms' orbitals, made orthogonal by Löwdin's method, and our own script averages over energy, so counts and shares are approximate.", "A shell's centre is the mean energy of the middle 80% of its filled states, over all its element's atoms, and its marks are the means around their 10% and 90% points. Its count includes its share of the bonds, so a formally empty shell has one too.", "What a shell has below the lowest energy that is counted, as in the 2s bands of N, O and F, is left out, so its count can be short.", "Energies are from the Fermi level, and states are counted down to −12 eV, or −17 for K 3p. A shell may have gaps between its marks, so its centre is a mean and needn't be a level. Weight in a distant band can pull a mark far out, and the centre too.", "Densities of states are of both spins, and are converged to about 5%, except beside narrow peaks and in dips. Those at the Fermi level are averaged over about 0.1 eV, so beside a steep edge they take in its tail.", "The empty d shell of K isn't projected on, though those of Ca, Sr and Ba are. So the other atoms' figures take in part of that weight, and can read up to about a fifth higher than they would beside one of those three.", "The rest of the states lies in shells that aren't named, such as most elements' outer s, or in no orbital, as between the atoms. Most metals' empty p shells aren't projected on, so their neighbours' counts and shares take in part of that weight.", "The d shell of Eu is wide enough to take in part of the neighbours' states, so its weight in the filled states and at the Fermi level can be too high.", "These states are calculated without spin–orbit coupling, which would split Eu 4f.", "The remaining notes are on the crystal's structure and ground state.", "r²SCAN can make the volume of a compound of divalent Eu 5% too small.", "r²SCAN can choose the wrong magnetic order in a metal."], "caution": "The crystal's structure or ground state is in some doubt; see the notes after the results.", "values": {"filled_shells": {"K 3p": {"electrons_per_atom": 5.9, "centre_eV": -16.37, "lower_mark_eV": -16.4, "upper_mark_eV": -16.3}, "Eu 5d": {"electrons_per_atom": 0.9, "centre_eV": -5.17, "lower_mark_eV": -8.0, "upper_mark_eV": -3.4}, "Eu 4f": {"electrons_per_atom": 6.9, "centre_eV": -0.29, "lower_mark_eV": -0.4, "upper_mark_eV": -0.2}, "N 2p": {"electrons_per_atom": 4.3, "centre_eV": -5.83, "lower_mark_eV": -9.2, "upper_mark_eV": -3.6}, "H 1s": {"electrons_per_atom": 0.4, "centre_eV": -8.69, "lower_mark_eV": -9.4, "upper_mark_eV": -5.9}}, "states_at_the_fermi_level_per_eV_per_atom": 0.15, "mean_states_per_eV_per_atom_in_ranges_from_the_fermi_level": {"−1.5 to 0 eV": 0.42, "−0.3 to 0 eV": 1.12, "0 to 0.3 eV": 0.061, "0 to 1.5 eV": 0.095}, "shares_at_the_fermi_level_percent": {"Eu 4f": 81, "N 2p": 4, "Eu 5d": 2, "H 1s": 2, "the rest": 11}, "states_at_the_fermi_level_per_eV_per_atom_of_its_element": {"Eu 5d": 0.034, "Eu 4f": 1.34, "N 2p": 0.021, "H 1s": 0.005}}, "structure": {"cell": {"a": 6.927, "b": 11.609, "c": 7.013, "beta": 109.49}, "sites": [["K", "4e", 0.2387, 0.0853, 0.1037], ["Eu", "4e", 0.357, 0.7378, 0.5909], ["N", "4e", 0.1183, 0.6503, 0.7623], ["N", "4e", 0.3094, 0.5859, 0.3153], ["N", "4e", 0.3718, 0.178, 0.5461], ["H", "4e", 0.0112, 0.1992, 0.7637], ["H", "4e", 0.0893, 0.5816, 0.8401], ["H", "4e", 0.1563, 0.5841, 0.2316], ["H", "4e", 0.2224, 0.1704, 0.5386], ["H", "4e", 0.354, 0.5059, 0.2855], ["H", "4e", 0.4163, 0.0933, 0.5548]], "relaxed_in": "r²SCAN", "starting_structure": "a guess, made by putting other elements into another crystal's structure, and relaxing or resizing it with learned potentials"}, "ground_state": {"method": "r²SCAN", "program": "our DFT code", "energy_above_hull_meV_per_atom": 0, "magnetic_order": "ferromagnetic", "kind_of_order_is_decided_in_this_method": false}, "notes_on_the_results": {"notes": ["Within 1.5 eV of the Fermi level the density of states, per eV and atom and averaged over about 0.1 eV, is highest (2.28) at −0.30 eV. It stays above half of that from −0.42 to −0.18 eV. Unaveraged, it is under 0.002, as in a gap or a very light band, from about −3.12 to −0.62 eV.", "The remaining notes are on the crystal's structure and ground state.", "The crystal's relaxation began in space group P2_1 with 44 atoms in the primitive cell, and ended within 0.03 Å of the higher symmetry of space group P2_1/c.", "The magnetic order is undecided, since the lowest states are too close to rank with confidence.", "r²SCAN puts europium's filled 4f states too high, which often closes a gap, and then makes its magnetic order unreliable. In that functional the crystal's electrons nearly fill whole bands, so the real one may well be a semiconductor."]}, "run_times": {"this_property": ["Our DFT code, r²SCAN single point with density of states (44 atoms, 108 k-points, 600-point k-mesh for the density of states, spin-polarised): 7.4 min on 16 vCPUs (AMD EPYC)."]}}